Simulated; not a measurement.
{"formula": "La6RhGe2S14", "space_group": "P1", "property": "surface energy and band edges", "of": {"face": "(1 0 0)", "terminations": ["2.5 S (out of 4 S), with Ge at 0.83 Å beneath it as cut", "1.5 S (out of 4 S), with La3S3 at 1.61 Å beneath it as cut"]}, "method": {"name": "r²SCAN on a slab, with HSE06 for the band edges that are marked so", "program": "dft", "known_error": "We haven't tested such a face's values against measurement."}, "notes": ["The slab was started in the crystal's magnetic order, and no other was tried at the face.", "The moments are sizes, for each element's outermost atoms, however deep those lie. Each is within a sphere whose radius is about 0.4 of its atom's shortest bond, so a change in that bond at the face changes the value by that alone.", "The cut shares one plane's atoms unevenly between the two sides, and a face that ends in a whole plane can have very different values.", "The cut breaks 11.4 La–S (2.95 to 3.34 Å) and 2.7 Ge–S (2.18 to 2.23 Å) bonds per nm², for the two new faces together.", "The slab's two sides differ, so its energy and stress are their means, and any pair of numbers is in the order of the terminations.", "The slab's atoms weren't shaken in DFT, so any distortion that orders the orbitals at the face may have been missed. In our tests with a U on six faces whose ions have a choice of orbitals, shaking lowered two surface energies, by 12 and 23%.", "The slab is bare and stoichiometric. A learned potential (PET-OMat) chose its cut and starting positions, from which r²SCAN relaxed it, with its middle held. A reconstruction may have been missed.", "The remaining notes are on the crystal's structure and ground state.", "r²SCAN can choose the wrong magnetic order, or give one to a crystal that really has none."], "caution": "Some of these results are doubtful; see the notes after them.", "values": {"mean_surface_energy_J_per_m2": 0.54, "ionisation_energy_eV": null, "electron_affinity_eV": null, "mean_tensile_surface_stress_averaged_over_directions_N_per_m": 1.6, "outer_atoms_move_out_from_slab_middle_A": [{"S": {"least": -0.05, "greatest": 0.2}}, {"S": {"least": -0.11, "greatest": 0.1}}], "moment_within_spheres_of_topmost_atoms_μB": [{"Rh": 0.0}, {"Rh": 0.0}], "their_moment_within_spheres_in_the_crystal_μB": [{"Rh": 0.65}, {"Rh": 0.65}]}, "structure": {"cell": {"a": 5.864, "b": 10.227, "c": 10.358, "alpha": 119.18, "beta": 90.44, "gamma": 90}, "sites": [["La", "1a", 0, 0, 0], ["La", "1a", 0.0005, 0.5823, 0.4877], ["La", "1a", 0.4948, 0.4638, 0.7231], ["La", "1a", 0.4973, 0.3524, 0.1325], ["La", "1a", 0.4992, 0.8772, 0.2357], ["La", "1a", 0.9972, 0.1073, 0.5872], ["Rh", "1a", 0.2654, 0.2303, 0.361], ["Ge", "1a", 0.413, 0.8996, 0.6937], ["Ge", "1a", 0.918, 0.5608, 0.0293], ["S", "1a", 0.0169, 0.3973, 0.621], ["S", "1a", 0.0376, 0.3129, 0.213], ["S", "1a", 0.0383, 0.9987, 0.2749], ["S", "1a", 0.2651, 0.8169, 0.469], ["S", "1a", 0.2657, 0.7519, 0.7735], ["S", "1a", 0.2665, 0.126, 0.8346], ["S", "1a", 0.2896, 0.5652, 0.0322], ["S", "1a", 0.4847, 0.4632, 0.4435], ["S", "1a", 0.4872, 0.1518, 0.5143], ["S", "1a", 0.5079, 0.0624, 0.1033], ["S", "1a", 0.7688, 0.7123, 0.9543], ["S", "1a", 0.7701, 0.3339, 0.8863], ["S", "1a", 0.7725, 0.6408, 0.2538], ["S", "1a", 0.7848, 0.8958, 0.6902]], "relaxed_in": "r²SCAN", "starting_structure": "a guess, made by putting other elements into another crystal's structure, and relaxing or resizing it with learned potentials", "slab": {"atoms": 138, "thickness_A": 17.6, "surface_cell": {"a": 10.36, "b": 17.86, "gamma": 91.2}}}, "ground_state": {"method": "r²SCAN", "program": "dft", "energy_above_hull_meV_per_atom": 1, "magnetic_order": "ferromagnetic", "kind_of_order_is_decided_in_this_method": false}, "notes_on_the_results": {"notes": ["Once relaxed, the slab seems to have an electric field inside, which tilts its levels from one face to the other. So its levels are unreliable, and aren't given as values.", "Relaxing forms new S–S bonds of 2.10 Å.", "It moves S atoms by up to 2.1 Å, so the values are of a face that has rearranged, and may no longer end as it was cut.", "Another cut of this face, which the learned potential puts about as low or lower, wasn't calculated to the end or failed a check.", "The remaining notes are on the crystal's structure and ground state.", "The crystal's relaxation began in space group P3 with 23 atoms in the primitive cell, and didn't keep that symmetry.", "The magnetic order is undecided, since the lowest states are too close to rank with confidence.", "Without a U, the gap in r²SCAN of a compound with moments on an open d shell can be several times too narrow.", "The ground state leaves out spin–orbit coupling, which is strong on Rh, and can change or remove the moments, and with them the order and any gap."]}, "run_times": {"this_property": ["The learned potential PET-OMat, first guess at the structure, which DFT may not use (23 atoms): 11 s on 4 vCPUs (AMD EPYC).", "The learned potential PET-OMat, screening and relaxations of candidate slabs, 3 runs (at most 96 atoms): from 2.0 min (1 face) to 6.1 min (12 faces) on 16 vCPUs (AMD EPYC), summing to 11 min.", "r²SCAN single point, 23 runs: from 29 s (23 atoms, 60 k-points, spin-polarised) to 21 min (69 atoms, 36 k-points, spin-polarised, cell with vacuum) on 16 vCPUs, summing to 2.2 h.", "r²SCAN single point, 6 runs (spin-polarised): from 3.2 min (46 atoms, 240 k-points) to 34 min (138 atoms, 30 k-points, cell with vacuum) on 32 vCPUs, summing to 1.7 h.", "r²SCAN relaxation in a fixed cell, 6 runs (spin-polarised, cell with vacuum): from 3.5 min (46 atoms, 12 k-points, 6 steps) to 13 min (92 atoms, 6 k-points, 8 steps) on 16 vCPUs (Intel Xeon), summing to 47 min.", "r²SCAN relaxation in a fixed cell (138 atoms, 6 k-points, spin-polarised, cell with vacuum, 9 steps): 6.5 min on 32 vCPUs (AMD EPYC).", "r²SCAN single point with band energies, 5 runs (spin-polarised): from 28 s (23 atoms, 12 k-points, bands at 1 k-point) to 24 min (138 atoms, 6 k-points, bands at 14 k-points, cell with vacuum) on 16 vCPUs, summing to 38 min.", "HSE06 single point with band energies (23 atoms, 12 k-points, bands at 2 k-points, spin-polarised): 78 s on 16 vCPUs (Intel Xeon).", "HSE06 single point, 3 runs (cell with vacuum): from 6.9 min to 8.5 min (both of those: 46 atoms, 6 k-points, spin-polarised) on 16 vCPUs (Intel Xeon), summing to 23 min.", "Together these used 124 vCPU-hours.", "These runs were for 6 cuts of its faces together."]}}